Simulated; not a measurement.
{"title": "Be dissolved in ordered Ta₄N₃", "series": ["Be in conducting nitrides, between the sites", "Be in conducting nitrides, on a metal's site", "Be in conducting nitrides, on a non-metal's site", "Guests in ordered Ta₄N₃, between the sites", "Guests in ordered Ta₄N₃, on the N site", "Guests in ordered Ta₄N₃, on the Ta site"], "method": "Plane-wave PAW DFT in our DFT code, in a neutral periodic cell of the ideal crystal, of fixed size, at 0 K, with no zero-point energy or spin–orbit coupling. The learned potential PET-MAD-S 1.6 proposed starting structures, and gives none of the values. r²SCAN relaxed them with quicker settings: a 2×2×2 k-mesh, a smearing of 0.2 eV, coarser grids, larger cores for a host's late metals, and plane waves that fade out around 390 eV. r²SCAN's energies are single points at those structures, on a 6×6×6 mesh (interpolated from a coarser one) with that cutoff at 510 eV and a search for lower electronic and magnetic states, and are extrapolated from a smearing of 0.1 eV to none. PBEsol, RPBE and optB86b-vdW gave single points on the coarse mesh, with spin only where r²SCAN has moments and with those structures stretched to each one's own lattice, and take r²SCAN's correction for the mesh. Tantalum has 13 valence electrons.", "definitions": "A solution energy is that of putting one guest atom in the crystal, and is positive where that costs energy. The guest comes from hexagonal close-packed Be. A removed host atom joins its own pure element (body-centred cubic Ta; N₂ gas), so energies for different sites aren't for one equilibrium. A relaxation volume is by how much the defect would swell the crystal at a fixed shape (which the bulk modulus also assumes), from the cell's pressure. The strain energy is roughly what that swelling would take off the solution energy, and hasn't been taken off.", "known_errors": "These solution energies haven't been checked against measurements. In tests, a final mesh 1.6 times as dense moved 9 solution energies by 0.03 eV on average (0.9% of their size, and 0.06 eV at most). Cells of twice the size moved 15 solution energies by 0.05 eV on average (1.4% of their size, and 0.19 eV at most). VASP in our DFT code's place moved 9 solution energies by 0.01 eV on average (0.3% of their size, and 0.03 eV at most).", "host": {"name": "ordered Ta₄N₃", "structure": "Nb₄N₃ type, which is rock salt with ordered vacancies on a quarter of the nitrogen sites", "space_group": "I4/mmm (139)", "r²SCAN lattice constants, Å": [4.381, 4.381, 8.578], "r²SCAN bulk modulus, GPa": 324, "supercell": "112 sites, at least 12.26 Å from their images", "formation energy, eV per atom": {"r²SCAN": -1.06, "PBEsol": -1.1, "RPBE": -0.75, "optB86b-vdW": -1.09}, "r²SCAN mean Bader charges, e": {"Ta": 1.41, "N": -1.89}}, "sites": {"on the Ta site": {"solution energy, eV": {"against pure Ta": {"r²SCAN": 1.27, "PBEsol": 1.51, "RPBE": 1.08, "optB86b-vdW": 1.36}}, "agreement": "r²SCAN, PBEsol, RPBE and optB86b-vdW put it from 1.08 to 1.51 eV, a spread of 34% of r²SCAN's value.", "in r²SCAN": {"guest's nearest atoms' distances, Å": {"N": [1.73, 1.74]}, "guest's Bader charge, e": 1.44, "guest's Bader volume, Å³": 3.6, "guest's moment, μB": 0.0, "relaxation volume, Å³": -3.4, "those distances in the perfect crystal, Å": {"N": [2.2, 2.2, 2.2, 2.2, 2.3]}, "guest's distance from the site, Å": 0.59, "largest move of a host atom, Å": 0.17, "strain energy of the fixed cell, eV": 0.01, "atoms around the guest (x y z from it, Å)": "N 1.65 -0.35 0.40; N -0.36 1.65 0.40; Ta 1.85 -0.36 -1.76; Ta -0.37 1.85 -1.76; N -0.38 -2.53 0.42; N -2.54 -0.37 0.42; Ta 1.83 1.84 0.57; N -0.38 -0.37 2.67; Ta -0.38 -2.57 -1.70; N 1.82 1.83 -1.74; Ta -2.58 -0.37 -1.70; Ta 1.78 -0.37 2.55; Ta -0.38 1.79 2.55; Ta 1.78 -2.54 0.56; Ta -2.55 1.79 0.56", "each Wyckoff site's energy over the lowest, with the quicker settings, eV": [["4c", 0.38], ["4e", 0.0]]}}, "on the N site": {"solution energy, eV": {"against pure N": {"r²SCAN": 3.86, "PBEsol": 3.94, "RPBE": 3.01, "optB86b-vdW": 3.86}}, "agreement": "r²SCAN, PBEsol, RPBE and optB86b-vdW put it from 3.01 to 3.94 eV, a spread of 24% of r²SCAN's value.", "in r²SCAN": {"guest's nearest atoms' distances, Å": {"Ta": [2.22, 2.22, 2.27, 2.27, 2.27, 2.27]}, "guest's Bader charge, e": 0.16, "guest's Bader volume, Å³": 5.9, "guest's moment, μB": 0.0, "relaxation volume, Å³": 5.4, "those distances in the perfect crystal, Å": {"Ta": [2.19, 2.19, 2.19, 2.19, 2.3, 2.3]}, "guest's distance from the site, Å": 0.0, "largest move of a host atom, Å": 0.08, "strain energy of the fixed cell, eV": 0.02, "atoms around the guest (x y z from it, Å)": "Ta 0.00 0.00 2.22; Ta 0.00 0.00 -2.22; Ta -2.27 0.00 0.00; Ta 0.00 2.27 0.00; Ta 0.00 -2.27 0.00; Ta 2.27 0.00 0.00; N -2.21 0.00 -2.18; N 0.00 2.21 -2.18; N 0.00 -2.21 2.18; N -2.21 0.00 2.18; N 2.21 0.00 -2.18; N 0.00 -2.21 -2.18; N 2.21 0.00 2.18; N 0.00 2.21 2.18", "each Wyckoff site's energy over the lowest, with the quicker settings, eV": [["2a", 0.0], ["4d", 0.22]]}}, "added, as an interstitial": {"solution energy, eV": {"r²SCAN": 1.33, "PBEsol": 1.34, "RPBE": 1.28, "optB86b-vdW": 1.27}, "agreement": "r²SCAN, PBEsol, RPBE and optB86b-vdW put it from 1.27 to 1.34 eV, a spread of 5% of r²SCAN's value.", "in r²SCAN": {"form": "The guest lies off the sites, 1.99 Å from the nearest.", "guest's nearest atoms' distances, Å": {"Ta": [2.19, 2.19, 2.26, 2.26, 2.26, 2.26]}, "guest's Bader charge, e": 0.55, "guest's Bader volume, Å³": 4.5, "guest's moment, μB": 0.0, "relaxation volume, Å³": 6.3, "atoms around the guest (x y z from it, Å)": "Ta 0.00 0.00 -2.19; Ta 0.00 0.00 2.19; Ta 2.26 0.00 0.00; Ta 0.00 -2.26 0.00; Ta 0.00 2.26 0.00; Ta -2.26 0.00 0.00; N 0.00 2.20 -2.15; N -2.20 0.00 -2.15; N 2.20 0.00 -2.15; N 0.00 -2.20 -2.15; N 2.20 0.00 2.15; N 0.00 2.20 2.15; N -2.20 0.00 2.15; N 0.00 -2.20 2.15; N 2.19 -2.19 0.00; N 2.19 2.19 0.00; N -2.19 -2.19 0.00; N -2.19 2.19 0.00", "strain energy of the fixed cell, eV": 0.03}}}, "notes_on_the_results": {"doubts": ["In r²SCAN this ideal crystal would gain by forming vacancies at any chemical potentials, so a real one probably differs from it, and nothing is given for an equilibrium."]}, "run_times": ["r²SCAN relaxation of the perfect supercell, in our DFT code (112 atoms): 73 s on 16 vCPUs (AMD EPYC).", "r²SCAN single points at the full cutoff, on the fine mesh with a search for lower electronic states, and on the coarse mesh, in our DFT code (112 atoms): 1,028 s on 16 vCPUs (AMD EPYC).", "single points in PBEsol, RPBE, optB86b-vdW, in our DFT code (112 atoms): 108 s on 8 vCPUs (AMD EPYC).", "relaxations of a reference crystal or molecule in each functional, in our DFT code, 8 runs (1 to 7 atoms): 5 to 128 s each on 8 vCPUs (AMD EPYC).", "a search for single sites' forms with the learned potential PET-MAD-S 1.6, which only proposes structures, 2 runs (112 atoms): 205 to 390 s each on 4 vCPUs (AMD EPYC).", "r²SCAN relaxations of one site, in our DFT code, 2 runs (112 atoms): 570 to 666 s each on 8 vCPUs (AMD EPYC 9755).", "r²SCAN single points at the full cutoff, on the fine mesh with a search for lower electronic states, and on the coarse mesh, in our DFT code, 5 runs (112 to 113 atoms): 45 to 53 s each on one H100.", "single points in PBEsol, RPBE, optB86b-vdW, in our DFT code, 3 runs (112 to 113 atoms): 11 to 19 s each on one H100.", "a search for forms and paths with the learned potential PET-MAD-S 1.6, which only proposes structures, 2 runs (113 atoms): 2,274 to 4,594 s each on 8 vCPUs (AMD EPYC, Intel Xeon).", "a stretch of the search for the lowest path, which is many r²SCAN relaxations and elastic bands, in our DFT code, 3 runs (113 atoms): 282 to 396 s each on one H100.", "a search for forms and paths with the learned potential PET-OMat-S 1.0, which only proposes structures (113 atoms): 1,916 s on 8 vCPUs (AMD EPYC)."]}